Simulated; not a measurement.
{"formula": "K2RhTe3O12", "space_group": "R-3m", "property": "magnetic ordering temperature, exchange couplings and magnons", "method": {"name": "r²SCAN linear response, with a classical Monte Carlo", "program": "The DFT code and UppASD 6.0.2", "known_error": "On insulators it came within a fifth of the measured ordering temperature for 10 of 16 in our first test, but within a quarter for only 3 of 11 in a second, where it gave 0.5 to 5 times the measured one."}, "notes": ["These values belong to the calculated collinear order, which may well not be the real one, and another order would have others.", "The spins are turned slightly, with all the electrons free to relax, and the energy is mapped on E = −Σ J e·e over pairs of unit vectors, so a positive J favours parallel spins.", "The response is on a k-mesh of 64 points, with 372 empty bands and a smearing of 0.05 eV.", "The model leaves out anisotropy, which can hold a collinear order against a small gain.", "The Curie–Weiss temperature is much rougher than an ordering temperature, and can have the wrong sign where couplings compete.", "A coupling's neighbours are the number of such pairs that an atom of its first site has, on average.", "With the same couplings, quantum spins S would have mean-field and Curie–Weiss temperatures (S + 1)/S times as large as these classical ones.", "The values leave out spin–orbit coupling.", "The remaining notes are on the crystal's structure and ground state.", "The magnetic orders were compared without spin–orbit coupling, which is strong on Rh, and can change which is lowest.", "r²SCAN can choose the wrong magnetic order, or give one to a crystal that really has none."], "caution": "Some of these results are doubtful; see the notes after them.", "structure": {"cell": {"a": 7.205, "c": 17.073}, "sites": [["K", "6c", 0, 0, 0.3705], ["Rh", "3a", 0, 0, 0], ["Te", "9d", 0.5, 0, 0.5], ["O", "18h", 0.1314, 0.8686, 0.1904], ["O", "18h", 0.1362, 0.8638, 0.9415]], "relaxed_in": "r²SCAN", "starting_structure": "a guess, made by putting other elements into another crystal's structure, and relaxing or resizing it with learned potentials"}, "values": {"neel_temperature_K": null, "mean_field_temperature_K": null, "curie_weiss_temperature_K": -19, "model_keeps_the_order": false, "magnon_bandwidth_meV": null, "mean_spins_with_what_they_induce_μB": {"Rh": 0.96}, "chief_couplings": [{"pair": "Rh–Rh", "distance_Å": 7.05, "neighbours": 2, "spins": "opposed", "J_meV": -3.84}, {"pair": "Rh–Rh", "distance_Å": 7.05, "neighbours": 4, "spins": "parallel", "J_meV": 0.54}, {"pair": "Rh–Rh", "distance_Å": 7.2, "neighbours": 4, "spins": "opposed", "J_meV": 0.11}, {"pair": "Rh–Rh", "distance_Å": 7.2, "neighbours": 2, "spins": "parallel", "J_meV": 0.08}, {"pair": "Rh–Rh", "distance_Å": 10.08, "neighbours": 2, "spins": "opposed", "J_meV": -0.03}, {"pair": "Rh–Rh", "distance_Å": 10.08, "neighbours": 4, "spins": "opposed", "J_meV": 0.01}]}, "ground_state": {"method": "r²SCAN", "program": "dft", "energy_above_hull_meV_per_atom": 0, "magnetic_order": "antiferromagnetic"}, "notes_on_the_results": {"notes": ["In this calculation it is an insulator, with a gap of 0.23 eV. That is judged on a k-mesh, between whose points so narrow a gap may close.", "All of one atom's couplings add up to: Rh +9.53 meV. In such a sum each counts as positive where it favours this order. The model fades them out between 7 and 14 Å, and each sum is of the faded ones, though the chief couplings are given whole. Pairs that the crystal's symmetry relates have different couplings in this order, which no Heisenberg model on a rigid lattice would give. One cause may be that the order strains the cell, so that the pairs' lengths differ from those listed by up to 0.02 Å. The couplings are therefore averaged for all but the magnons, and then add up to: Rh −2.04 meV. In the model, parallel spins lie 1.5 meV per spin above this order, with the structure held.", "Cooled in UppASD, the model ends in another collinear order, 4.1 meV per spin below this order. In that state the Rh–Rh pairs at 7.05 Å that are parallel in this order have a mean cosine of −1.00, and the Rh–Rh pairs at 7.20 Å that are opposed in this order have a mean cosine of +1.00.", "In a classical Monte Carlo (UppASD) the cooled state orders at 18 K, against 24 K in mean field. Since that state isn't the collinear order that was calculated, neither of its temperatures is given as a value. Couplings from small turns may not hold so far from the calculated order, so they suggest only that turning some spins would lower it.", "In our tests this response put near neighbours' couplings up to about 4 meV too far in favour of the order that it started from. With couplings as weak as these, that can decide whether the order is stable, and raise its temperature and its magnons' energies and speeds.", "The remaining notes are on the crystal's structure and ground state.", "A distortion to a lower symmetry strains the crystal by up to 0.3% and shifts atoms by up to 0.10 Å, which is averaged out in the structure that is given.", "The ground state's band edges weren't searched for again with spin–orbit coupling, so its gap with that may be too wide.", "Without a U, the gap in r²SCAN of a compound with moments on an open d shell can be several times too narrow."]}, "run_times": {"this_property": ["r²SCAN single point (36 atoms, 32 k-points, spin-polarised, light settings): 15 s on 16 vCPUs (Intel Xeon).", "r²SCAN single point with exchange couplings (36 atoms, 64 k-points, spin-polarised): 23 min on 16 vCPUs (Intel Xeon).", "UppASD, classical Heisenberg Monte Carlo temperature scan with the model's ground state and spin waves (2 spins and 42 couplings per cell, supercells of some thousands of spins): 33 s on 16 vCPUs (AMD EPYC).", "Together these used 6.3 vCPU-hours."]}}